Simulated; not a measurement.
{"title": "Electromigration barriers: the Si vacancy in TiSi2", "crystal": {"formula": "TiSi2", "structure": "C49", "space group": "Cmcm (63)", "r²SCAN conventional cell's edges in Å, and its angles": [3.527, 13.514, 3.565, 90.0, 90.0, 90.0]}, "method": "Plane-wave PAW DFT in our DFT code, in a periodic cell of 108 sites, at the perfect crystal's lattice at 0 K, with no spin–orbit coupling or zero-point energy. The learned potential PET-MAD proposed the starting structures, and gives none of the values. Structures and vibrations are r²SCAN's, without spin, with 0.25 eV of Gaussian smearing and k-points about 0.25 Å⁻¹ apart. Energies are single points on an interpolated mesh that is three times as fine, extrapolated from 0.15 eV of smearing to none, each with a search for lower electronic and magnetic states at 0.36 Å⁻¹. PBEsol and RPBE take those structures, scaled to their own volumes of the crystal. The smooth cutoff's middle is 360 eV in r²SCAN and 360 eV in the others. Each energy is corrected to zero pressure, by r²SCAN's stress and bulk modulus. The vibrations of form 2 and the saddle of hop 4 were run separately, in 8 minutes on an H100, and aren't among its listed runs.", "lab_check": "This method missed its lab check. The main method differed from the measured values of 12 energies of vacancies' formation and migration by 12% on average; 5 elements' activation energies of self-diffusion by 3% on average; 5 elements' diffusion coefficients at high temperatures by a factor of 6.9 on average (all too low); 7 tracers' activation energies in compounds by 27% on average (5 too high); and 4 tracers' diffusion coefficients in compounds by a factor of 110 on average (all too low). Those are in Al, Co, Cu, Mo, MoSi2, Ni2Si, Ni3Al, NiAl, TiAl and W, and we found no firm value for Ru, Rh or Ir. Only the compounds' tracers were outside our limits. Compounds were taken as exactly stoichiometric, though a slight excess of one element can move their energies by more than these misses.", "our_tests": "In r²SCAN, in five or six crystals of high symmetry, cells of over twice the size moved 24 single defects' formation energies by 2% on average (0.13 eV at most), and 10 vacancies' barriers by 2% (0.08 eV). One of those cells' 9 searches for an interstitial missed its lowest form, by 0.2 eV. Denser k-points moved such energies by under 1% on average, and prefactors by up to threefold. A second search, on another potential, repeated 20 of 20 defects' barriers, and VASP's single points differed on 13 by under 1% on average (0.04 eV at most). A search can still miss a lower form or route. ", "about": "As this defect travels it carries 1 Si atom the other way. A migration barrier is the highest saddle of the lowest route found on which the defect advances without end, over the lowest form that has the same atoms, which needn't lie on that route. How much it carries depends on its number too, so the activation energy adds its formation energy, with atoms taken from or given to the bulk. That is an effective energy at 300 °C, with the chemical potentials that the bulk's single defects set at the exact composition. Rates are from classical harmonic transition-state theory, with the forms in equilibrium with each other, and are poor for barriers under about 0.15 eV. All methods use r²SCAN's vibrations of all the free atoms, in which any mode under 1.0 THz counts as that, but for a saddle's unstable one. Diffusion is that of a walk on the listed hops. A hop with no prefactor of its own takes that of r²SCAN's limiting one, and a form with no vibrations of its own takes the entropy of r²SCAN's lowest. The walk's count of parallel paths can be threefold off. The temperatures stand for a working chip, an accelerated test and the hottest step in making its wiring, at zero pressure. The current's force isn't calculated here. Lengths are in Å, volumes in Å³, charges in e and moments in μB. Bader charges are rough, and are left out where the program found their basins unstable.", "search": {"about": "The potential tried hops of near atoms of either element into an empty site, and of two in a chain where one alone fell back. The defect had to stay within about 5 Å across, with at most three further misplaced atoms or empty sites. It sought no saddle over 7 eV. r²SCAN screened the likely hops by single points, and refined the lowest routes by climbing-image elastic bands.", "on the potential": {"forms": 17, "elastic bands": 35}, "in r²SCAN": {"single points": 8, "relaxations": 2, "elastic bands": 4}}, "effective formation energy of its lowest form, eV": {"r²SCAN": 0.9, "PBEsol": 1.04, "RPBE": 0.81, "spread": "0.23 eV, or 26% of their mean size"}, "supercell": [[10.5808, 0.0, 0.0], [0.0, 0.0, 10.6955], [0.0, -13.514, 0.0]], "perfect crystal, in r²SCAN": {"Si": {"mean Bader charge": -0.62, "mean Bader volume": 16.35}, "Ti": {"mean Bader charge": 1.25, "mean Bader volume": 9.8}}, "forms, with energies over each method's lowest": [{"form": 1, "energy, eV": {"r²SCAN": 0.0, "PBEsol": 0.0, "RPBE": 0.0}, "in r²SCAN": {"parts": [{"part": "Si vacancy", "site's multiplicity and symmetry": "4, m2m", "neighbours": {"Si": "2 at 2.04", "Ti": "4 at 2.63, 2 at 2.84"}, "neighbours in the perfect cell": {"Si": "2 at 2.38", "Ti": "4 at 2.58, 2 at 2.81"}, "neighbours' mean Bader charges": {"Si": -0.92, "Ti": 1.25}}], "structure": {"elements, in order": "Si71Ti36", "positions": [[1.7635, -13.0059, 1.099], [1.7635, -10.1499, 2.6738], [1.7634, -3.3417, 0.9103], [1.7633, -0.754, 6.2223], [1.7634, -13.0056, 4.249], [1.7635, -10.143, 6.2252], [1.7634, -3.3415, 4.4374], [1.7634, -0.7539, 9.8211], [1.7635, -12.7182, 8.0216], [1.7635, -10.143, 9.8179], [1.7635, -3.386, 8.0216], [3.5272, -7.5459, 2.6738], [3.5243, -5.9614, 0.8916], [3.504, -3.32, 2.6738], [3.5179, -10.1527, 0.8964], [3.5239, -7.5464, 6.2376], [3.5243, -5.9614, 4.456], [3.5228, -3.368, 6.2355], [3.518, -10.1528, 4.4513], [3.524, -7.5463, 9.8054], [3.5243, -5.9707, 8.0215], [3.5229, -3.3681, 9.8076], [3.522, -10.1601, 8.0216], [5.2458, -0.7801, 2.674], [5.2956, -12.7279, 0.8843], [5.2923, -10.1278, 2.6738], [5.2885, -3.3786, 0.8934], [5.2954, -0.7966, 6.2435], [5.2957, -12.7277, 4.4635], [5.2832, -10.1372, 6.2374], [5.2885, -3.3785, 4.4543], [5.2954, -0.7969, 9.7997], [5.2739, -12.7262, 8.0217], [5.2832, -10.1372, 9.8057], [5.2874, -3.3878, 8.0215], [7.0539, -7.5463, 2.6737], [7.0539, -5.9671, 0.8927], [7.0538, -3.3774, 2.6739], [7.054, -10.1434, 0.8912], [7.0539, -7.547, 6.2391], [7.0539, -5.9672, 4.4548], [7.0538, -3.3715, 6.2364], [7.054, -10.1434, 4.4564], [7.054, -7.5469, 9.8039], [7.0539, -5.97, 8.0215], [7.0538, -3.3715, 9.8068], [7.054, -10.1451, 8.0216], [8.8619, -0.7803, 2.6739], [8.8122, -12.7279, 0.8843], [8.8157, -10.1278, 2.6738], [8.8192, -3.3785, 0.8934], [8.8123, -0.7967, 6.2436], [8.8122, -12.7279, 4.4634], [8.8246, -10.1372, 6.2374], [8.8192, -3.3785, 4.4544], [8.8123, -0.7968, 9.7997], [8.8339, -12.7263, 8.0217], [8.8247, -10.1372, 9.8057], [8.8201, -3.3878, 8.0216], [-0.0001, -7.5459, 2.6738], [0.0027, -5.9613, 0.8916], [0.0227, -3.3199, 2.6739], [0.0091, -10.1527, 0.8963], [0.0031, -7.5463, 6.2376], [0.0027, -5.9613, 4.4559], [0.004, -3.368, 6.2356], [0.009, -10.1527, 4.4513], [0.0031, -7.5462, 9.8054], [0.0026, -5.9706, 8.0215], [0.004, -3.368, 9.8076], [0.005, -10.16, 8.0215], [1.7635, -5.3675, 2.6738], [1.7635, -8.1417, 0.8931], [1.7635, -5.3675, 6.2389], [1.7636, -8.1417, 4.4544], [1.7635, -5.3675, 9.8041], [1.7635, -8.1594, 8.0215], [3.5642, -12.1025, 2.6739], [3.5566, -1.3931, 0.8525], [3.5088, -12.1321, 6.221], [3.5566, -1.3931, 4.4954], [3.5089, -12.132, 9.8223], [3.5176, -1.3953, 8.0216], [5.2888, -5.3633, 2.6738], [5.2906, -8.1482, 0.8891], [5.2913, -5.368, 6.2397], [5.2905, -8.1483, 4.4584], [5.2913, -5.368, 9.8033], [5.2891, -8.1532, 8.0215], [7.054, -12.1217, 2.6739], [7.0538, -1.3926, 0.9045], [7.0539, -12.1224, 6.2478], [7.0538, -1.3925, 4.4434], [7.0539, -12.1225, 9.7955], [7.0538, -1.395, 8.0216], [8.8191, -5.3632, 2.6738], [8.8174, -8.1482, 0.8891], [8.8165, -5.368, 6.2397], [8.8174, -8.1482, 4.4584], [8.8165, -5.368, 9.8033], [8.8189, -8.1531, 8.0215], [-0.0373, -12.1025, 2.6739], [-0.0298, -1.3931, 0.8523], [0.0181, -12.132, 6.221], [-0.0298, -1.3931, 4.4954], [0.0181, -12.132, 9.8223], [0.0092, -1.3953, 8.0217]]}}}, {"form": 2, "energy, eV": {"r²SCAN": 0.32, "PBEsol": 0.17, "RPBE": 0.27}, "in r²SCAN": {"parts": [{"part": "Si vacancy", "site's multiplicity and symmetry": "4, m2m"}], "its vibrations' entropy over form 1's, with thermal expansion, in k": 0.9}}], "hops, with energies likewise": [{"hop": 1, "from form": 1, "to form": 1, "moves": ["Si goes 1.7 Å"], "saddle, eV": {"r²SCAN": 0.28, "PBEsol": 0.28, "RPBE": 0.26}, "r²SCAN Vineyard prefactor from form 1, THz": 2.8}, {"hop": 2, "from form": 2, "to form": 2, "moves": ["Si goes 2.3 Å along about ⟨10-1⟩, from Si's site to Si's site"], "saddle, eV": {"r²SCAN": 0.95, "PBEsol": 0.68, "RPBE": 0.8}, "r²SCAN Vineyard prefactor from form 1, THz": 52.0}, {"hop": 3, "from form": 2, "to form": 1, "moves": ["Si goes 2.93 Å, from Si's site to Si's site"], "saddle, eV": {"r²SCAN": 1.77, "PBEsol": 1.7, "RPBE": 1.61}, "r²SCAN Vineyard prefactor from form 1, THz": 15.0}, {"hop": 4, "from form": 2, "to form": 1, "moves": ["Si goes 2.99 Å, from Si's site to Si's site"], "saddle, eV": {"r²SCAN": 1.89, "PBEsol": 1.82, "RPBE": 1.73}, "r²SCAN Vineyard prefactor from form 1, THz": 18.0}], "directions": {"along a": {"the hops in one period of r²SCAN's route, each in some orientation and sense": [2, 2], "limiting hop": {"r²SCAN": 2, "PBEsol": 2, "RPBE": 2}, "migration barrier, eV": {"r²SCAN": 0.95, "PBEsol": 0.68, "RPBE": 0.8, "spread": "0.27 eV, or 33% of their mean size"}, "form 1 isn't on this route, whose barrier from its own lowest form is, in eV": {"r²SCAN": 0.63, "PBEsol": 0.51, "RPBE": 0.52}, "activation energy, with its formation, eV": {"r²SCAN": 1.85, "PBEsol": 1.72, "RPBE": 1.6, "spread": "0.25 eV, or 14% of their mean size"}, "r²SCAN migration volume": -1.4, "rates": {"r²SCAN unstable mode, i THz": 3.7, "r²SCAN Vineyard prefactor from form 1, in the fixed cell, THz": 52.0, "prefactor with thermal expansion, as used, THz": 33.0, "log10 of the passages over one such saddle each way, per second, over the number of defects in the lowest form": {"100 °C": {"r²SCAN": 0.6, "PBEsol": 4.3, "RPBE": 2.8, "spread": 3.7}, "300 °C": {"r²SCAN": 5.1, "PBEsol": 7.5, "RPBE": 6.5, "spread": 2.4}, "400 °C": {"r²SCAN": 6.4, "PBEsol": 8.4, "RPBE": 7.6, "spread": 2.0}}}, "log10 of the defect's own diffusion coefficient at 300 °C, in cm²/s": {"r²SCAN": -10.1, "PBEsol": -7.7, "RPBE": -8.7}, "limiting saddle, in r²SCAN": {"moving atoms": [{"element": "Si", "off the straight line": 0.0, "neighbours": {"Ti": "2 at 2.45", "Si": "2 at 2.72, 2 at 2.75, 2 at 2.77"}, "Bader charge": -0.29, "Bader volume": 17.8}], "structure": {"elements, in order": "Si71Ti36", "positions": [[1.76, -0.7472, 2.6685], [1.8007, -12.6259, 0.9128], [1.7625, -3.385, 0.8927], [1.7629, -0.7648, 6.2297], [1.7548, -12.6652, 4.4515], [1.7604, -10.1282, 6.2212], [1.7638, -3.3854, 4.4508], [1.768, -0.7502, 9.8282], [1.7652, -12.7192, 8.0231], [1.824, -10.1186, 9.8516], [1.7648, -3.3879, 8.0227], [3.4897, -7.6456, 2.6523], [3.5304, -6.01, 0.8968], [3.5279, -3.372, 2.6725], [2.6449, -10.1357, 1.7824], [3.5253, -7.5518, 6.2377], [3.5224, -6.007, 4.4324], [3.5256, -3.3691, 6.238], [3.4662, -10.1524, 4.4089], [3.5356, -7.6058, 9.8092], [3.5274, -5.9922, 8.031], [3.5266, -3.3717, 9.8099], [3.53, -10.1428, 8.0395], [5.2984, -0.7696, 2.6622], [5.2709, -12.6607, 0.8903], [5.2362, -10.1378, 2.6091], [5.291, -3.3853, 0.8932], [5.2927, -0.8001, 6.2459], [5.3166, -12.7343, 4.4759], [5.2752, -10.1258, 6.2128], [5.2882, -3.388, 4.4514], [5.2864, -0.7627, 9.8175], [5.2956, -12.7213, 8.0195], [5.2431, -10.1255, 9.853], [5.2866, -3.3888, 8.0245], [7.0551, -7.5456, 2.6749], [7.0512, -5.9793, 0.8895], [7.0535, -3.3745, 2.6716], [7.0317, -10.1384, 0.89], [7.051, -7.5511, 6.2328], [7.0516, -5.9709, 4.457], [7.0531, -3.3755, 6.2391], [7.0295, -10.1376, 4.4381], [7.0561, -7.552, 9.7992], [7.0541, -5.9714, 8.0176], [7.0533, -3.3711, 9.8058], [7.0294, -10.1409, 8.0484], [8.82, -0.7777, 2.6757], [8.8162, -12.7254, 0.8904], [8.8395, -10.1326, 2.6752], [8.8177, -3.3825, 0.8936], [8.8171, -0.7855, 6.2431], [8.8151, -12.719, 4.4615], [8.8418, -10.1301, 6.2123], [8.8179, -3.3859, 4.455], [8.8197, -0.7861, 9.8037], [8.8202, -12.7198, 8.0279], [8.8416, -10.1334, 9.8225], [8.8181, -3.3815, 8.0215], [0.0195, -7.6103, 2.675], [-0.008, -5.9873, 0.903], [-0.0006, -3.3718, 2.672], [0.0541, -10.1332, 0.956], [-0.0052, -7.5496, 6.2413], [0.004, -5.9943, 4.4432], [0.0038, -3.3682, 6.2361], [0.0473, -10.1455, 4.4077], [-0.0262, -7.5366, 9.7848], [-0.0023, -5.9568, 8.0148], [0.0022, -3.3691, 9.8093], [0.0151, -10.1452, 8.0478], [1.7654, -5.3653, 2.6697], [1.7173, -8.0707, 0.8434], [1.7669, -5.3677, 6.2393], [1.7608, -8.1272, 4.4821], [1.765, -5.3679, 9.8009], [1.7604, -8.1522, 8.0179], [3.5731, -12.2003, 2.7218], [3.5249, -1.3917, 0.8955], [3.53, -12.1188, 6.2429], [3.5254, -1.3891, 4.4598], [3.5296, -12.1438, 9.7787], [3.5235, -1.3893, 8.0214], [5.289, -5.3623, 2.6745], [5.3218, -8.1216, 0.8937], [5.2837, -5.3663, 6.2363], [5.2852, -8.1507, 4.4476], [5.2891, -5.3664, 9.8016], [5.2942, -8.1446, 8.009], [7.0581, -12.1216, 2.6711], [7.0561, -1.3941, 0.8917], [7.0567, -12.1186, 6.2436], [7.057, -1.3985, 4.4561], [7.061, -12.1224, 9.8039], [7.0532, -1.3941, 8.0263], [8.8151, -5.3629, 2.6735], [8.8132, -8.1494, 0.8941], [8.818, -5.3628, 6.2344], [8.8102, -8.1486, 4.4568], [8.8142, -5.3585, 9.8046], [8.8145, -8.1524, 8.0171], [-0.0313, -12.1494, 2.6715], [0.0014, -1.3947, 0.8907], [-0.0038, -12.1264, 6.2517], [0.0013, -1.3906, 4.4591], [0.0052, -12.1202, 9.8131], [0.0066, -1.3907, 8.0244]]}}}, "along b": {"the hops in one period of r²SCAN's route, each in some orientation and sense": [3, 1, 3, 2], "limiting hop": {"r²SCAN": 3, "PBEsol": 3, "RPBE": 3}, "migration barrier, eV": {"r²SCAN": 1.77, "PBEsol": 1.7, "RPBE": 1.61, "spread": "0.15 eV, or 9% of their mean size"}, "activation energy, with its formation, eV": {"r²SCAN": 2.67, "PBEsol": 2.74, "RPBE": 2.42, "spread": "0.32 eV, or 12% of their mean size"}, "r²SCAN migration volume": 3.3, "rates": {"r²SCAN unstable mode, i THz": 5.3, "r²SCAN Vineyard prefactor from form 1, in the fixed cell, THz": 15.0, "prefactor with thermal expansion, as used, THz": 46.0, "log10 of the passages over one such saddle each way, per second, over the number of defects in the lowest form": {"100 °C": {"r²SCAN": -10.2, "PBEsol": -9.3, "RPBE": -8.1, "spread": 2.1}, "300 °C": {"r²SCAN": -1.9, "PBEsol": -1.3, "RPBE": -0.5, "spread": 1.4}, "400 °C": {"r²SCAN": 0.4, "PBEsol": 0.9, "RPBE": 1.6, "spread": 1.2}}}, "log10 of the defect's own diffusion coefficient at 300 °C, in cm²/s": {"r²SCAN": -16.5, "PBEsol": -15.9, "RPBE": -15.1}, "limiting saddle, in r²SCAN": {"moving atoms": [{"element": "Si", "off the straight line": 0.43, "neighbours": {"Si": "2 at 2.26, 1 at 2.60", "Ti": "2 at 2.48, 1 at 2.87"}, "Bader charge": -0.57, "Bader volume": 18.2}], "structure": {"elements, in order": "Si71Ti36", "positions": [[1.7619, -0.7442, 2.6738], [1.7531, -12.64, 0.9095], [1.7637, -3.3799, 0.8972], [1.7551, -0.7611, 6.2203], [1.7531, -12.6401, 4.4382], [1.7291, -10.1219, 6.2548], [1.7637, -3.38, 4.4504], [1.7551, -0.7611, 9.8229], [1.7464, -12.7271, 8.0216], [1.729, -10.1219, 9.7883], [1.7601, -3.3893, 8.0216], [2.8453, -9.3092, 2.6738], [3.5184, -6.2106, 1.0799], [3.5192, -3.3754, 2.6738], [3.5531, -10.2015, 0.7161], [3.5294, -7.4862, 6.2401], [3.5184, -6.2107, 4.2677], [3.5187, -3.3726, 6.2238], [3.5531, -10.2015, 4.6316], [3.5294, -7.4862, 9.803], [3.5238, -5.9284, 8.0216], [3.5187, -3.3726, 9.8194], [3.5226, -10.1359, 8.0216], [5.2806, -0.7693, 2.6738], [5.2879, -12.7243, 0.8851], [5.3234, -10.1023, 2.6738], [5.2748, -3.3866, 0.8987], [5.286, -0.7972, 6.2386], [5.2879, -12.7243, 4.4626], [5.3361, -10.1189, 6.2739], [5.2748, -3.3866, 4.4489], [5.286, -0.7972, 9.8046], [5.3025, -12.7341, 8.0216], [5.3361, -10.1189, 9.7692], [5.279, -3.3916, 8.0216], [7.0032, -7.5366, 2.6738], [7.0477, -5.9668, 0.8854], [7.0469, -3.3675, 2.6738], [7.0611, -10.1247, 0.891], [7.0491, -7.5491, 6.2341], [7.0477, -5.9667, 4.4623], [7.0415, -3.3761, 6.2355], [7.0611, -10.1247, 4.4567], [7.0491, -7.5491, 9.8091], [7.0334, -5.9689, 8.0216], [7.0414, -3.3761, 9.8076], [7.1045, -10.1432, 8.0216], [8.8094, -0.7713, 2.6739], [8.8059, -12.7198, 0.8852], [8.8479, -10.1306, 2.6739], [8.81, -3.3813, 0.8949], [8.8108, -0.7913, 6.2386], [8.8059, -12.7198, 4.4625], [8.8596, -10.1206, 6.1901], [8.81, -3.3813, 4.4528], [8.8108, -0.7913, 9.8046], [8.8114, -12.7299, 8.0216], [8.8596, -10.1205, 9.8531], [8.8115, -3.3821, 8.0216], [0.0567, -7.5657, 2.6738], [-0.0091, -5.9702, 0.8909], [-0.0078, -3.3593, 2.6738], [0.0776, -10.1387, 0.9644], [-0.0237, -7.5363, 6.2565], [-0.009, -5.9702, 4.4567], [-0.0014, -3.367, 6.2329], [0.0776, -10.1387, 4.3833], [-0.0237, -7.5363, 9.7867], [0.0039, -5.9419, 8.0216], [-0.0014, -3.367, 9.8102], [-0.0258, -10.143, 8.0216], [1.7175, -5.3291, 2.6738], [1.7404, -8.1072, 0.8017], [1.7737, -5.3616, 6.2249], [1.7404, -8.1072, 4.546], [1.7737, -5.3616, 9.8182], [1.76, -8.1439, 8.0216], [3.5628, -12.0835, 2.6738], [3.5185, -1.3712, 0.8926], [3.5243, -12.1424, 6.2671], [3.5185, -1.3712, 4.4551], [3.5243, -12.1424, 9.776], [3.5164, -1.3876, 8.0216], [5.3181, -5.3409, 2.6738], [5.2822, -8.1621, 0.8706], [5.2701, -5.3641, 6.22], [5.2822, -8.1621, 4.4771], [5.2701, -5.3641, 9.8231], [5.2858, -8.1448, 8.0216], [7.0564, -12.1196, 2.6738], [7.0475, -1.3898, 0.8917], [7.0553, -12.1161, 6.2391], [7.0475, -1.3898, 4.456], [7.0553, -12.1161, 9.8041], [7.0498, -1.3922, 8.0216], [8.8116, -5.3607, 2.6738], [8.8167, -8.1408, 0.9091], [8.8072, -5.3578, 6.2438], [8.8167, -8.1408, 4.4386], [8.8072, -5.3577, 9.7993], [8.8079, -8.1431, 8.0216], [-0.0578, -12.1625, 2.6739], [-0.0035, -1.3793, 0.8899], [-0.0131, -12.1263, 6.2495], [-0.0035, -1.3793, 4.4578], [-0.0132, -12.1263, 9.7937], [-0.0014, -1.3896, 8.0216]]}}}, "along c": {"the hops in one period of r²SCAN's route, each in some orientation and sense": [1, 1], "limiting hop": {"r²SCAN": 1, "PBEsol": 1, "RPBE": 1}, "migration barrier, eV": {"r²SCAN": 0.28, "PBEsol": 0.28, "RPBE": 0.26, "spread": "0.02 eV, or 8% of their mean size"}, "activation energy, with its formation, eV": {"r²SCAN": 1.18, "PBEsol": 1.32, "RPBE": 1.07, "spread": "0.26 eV, or 22% of their mean size"}, "r²SCAN migration volume": 1.1, "rates": {"r²SCAN unstable mode, i THz": 3.6, "r²SCAN Vineyard prefactor from form 1, in the fixed cell, THz": 2.8, "prefactor with thermal expansion, as used, THz": 4.1, "log10 of the passages over one such saddle each way, per second, over the number of defects in the lowest form": {"100 °C": {"r²SCAN": 8.8, "PBEsol": 8.8, "RPBE": 9.1, "spread": 0.3}, "300 °C": {"r²SCAN": 10.2, "PBEsol": 10.1, "RPBE": 10.3, "spread": 0.2}, "400 °C": {"r²SCAN": 10.5, "PBEsol": 10.5, "RPBE": 10.7, "spread": 0.2}}}, "log10 of the defect's own diffusion coefficient at 300 °C, in cm²/s": {"r²SCAN": -5.3, "PBEsol": -5.4, "RPBE": -5.2}, "limiting saddle, in r²SCAN": {"moving atoms": [{"element": "Si", "off the straight line": 0.0, "neighbours": {"Ti": "4 at 2.49", "Si": "2 at 2.60"}, "Bader charge": -0.75, "Bader volume": 20.1}], "structure": {"elements, in order": "Si71Ti36", "positions": [[1.7635, -13.5141, 1.7827], [1.7635, -10.1481, 2.6687], [1.7635, -3.3659, 0.8965], [1.7635, -0.7769, 6.2248], [1.7634, -12.9134, 4.3162], [1.7635, -10.1353, 6.2324], [1.7635, -3.3474, 4.4321], [1.7635, -0.6006, 9.9445], [1.7635, -12.737, 8.0359], [1.7634, -10.1665, 9.8286], [1.7635, -3.3787, 8.0283], [3.5262, -7.549, 2.6745], [3.5261, -5.965, 0.8907], [3.511, -3.3397, 2.6682], [3.511, -10.1743, 0.8971], [3.5232, -7.5442, 6.2392], [3.5241, -5.9629, 4.4565], [3.5214, -3.3568, 6.2355], [3.5211, -10.1377, 4.4567], [3.5242, -7.5511, 9.8042], [3.5232, -5.9698, 8.0214], [3.5211, -3.3763, 9.804], [3.5215, -10.1572, 8.0252], [5.2823, -0.7831, 2.6791], [5.2823, -12.7309, 0.8862], [5.299, -10.1161, 2.6724], [5.2989, -3.3979, 0.8928], [5.2807, -0.7974, 6.2443], [5.3031, -12.7279, 4.4681], [5.2839, -10.1302, 6.2398], [5.2839, -3.3779, 4.456], [5.303, -0.7861, 9.7926], [5.2807, -12.7166, 8.0164], [5.2839, -10.1361, 9.8046], [5.2839, -3.3838, 8.0209], [7.0539, -7.5448, 2.6734], [7.0539, -5.9691, 0.8917], [7.0538, -3.3764, 2.6774], [7.0539, -10.1376, 0.8878], [7.0539, -7.5451, 6.2405], [7.0539, -5.966, 4.457], [7.0538, -3.3715, 6.2376], [7.0539, -10.1393, 4.4613], [7.0539, -7.5479, 9.8036], [7.0539, -5.9688, 8.0202], [7.0539, -3.3747, 9.7993], [7.0539, -10.1424, 8.0231], [8.8254, -0.7831, 2.679], [8.8254, -12.731, 0.8862], [8.8088, -10.1161, 2.6723], [8.8088, -3.3979, 0.8929], [8.8271, -0.7974, 6.2443], [8.8047, -12.7279, 4.4681], [8.8238, -10.1302, 6.2398], [8.8238, -3.3779, 4.456], [8.8047, -0.7861, 9.7926], [8.8271, -12.7166, 8.0164], [8.8239, -10.1361, 9.8047], [8.8239, -3.3838, 8.0209], [0.0008, -7.549, 2.6745], [0.0008, -5.965, 0.8907], [0.0159, -3.3397, 2.6682], [0.0159, -10.1743, 0.897], [0.0037, -7.5442, 6.2392], [0.0028, -5.9629, 4.4565], [0.0055, -3.3568, 6.2355], [0.0058, -10.1377, 4.4567], [0.0028, -7.5511, 9.8042], [0.0037, -5.9698, 8.0215], [0.0058, -3.3763, 9.804], [0.0055, -10.1572, 8.0252], [1.7635, -5.3728, 2.6724], [1.7634, -8.1412, 0.8928], [1.7635, -5.3573, 6.2377], [1.7634, -8.1385, 4.4572], [1.7635, -5.3755, 9.8035], [1.7634, -8.1567, 8.023], [3.589, -12.0946, 2.7032], [3.589, -1.4193, 0.8621], [3.5059, -12.1251, 6.2219], [3.5426, -1.386, 4.4659], [3.5426, -12.128, 9.7948], [3.5059, -1.3889, 8.0388], [5.2899, -5.3672, 2.6759], [5.29, -8.1468, 0.8893], [5.2894, -5.364, 6.2399], [5.2915, -8.1412, 4.4608], [5.2914, -5.3727, 9.7999], [5.2894, -8.1499, 8.0208], [7.0539, -12.1161, 2.669], [7.0539, -1.3979, 0.8962], [7.0539, -12.1194, 6.2467], [7.0539, -1.3944, 4.4581], [7.0539, -12.1196, 9.8026], [7.0539, -1.3946, 8.014], [8.8178, -5.3673, 2.6758], [8.8178, -8.1467, 0.8893], [8.8184, -5.364, 6.2399], [8.8163, -8.1412, 4.4608], [8.8163, -5.3728, 9.7999], [8.8183, -8.1499, 8.0208], [-0.062, -12.0947, 2.7031], [-0.0621, -1.4193, 0.8621], [0.021, -12.1251, 6.2219], [-0.0157, -1.386, 4.4659], [-0.0157, -12.128, 9.7949], [0.0211, -1.3889, 8.0388]]}}}}, "for reference, copper's vacancy, calculated alike": {"migration barrier, eV": {"r²SCAN": 0.81, "PBEsol": 0.82, "RPBE": 0.69}, "activation energy, with its formation, eV": {"r²SCAN": 1.96, "PBEsol": 2.07, "RPBE": 1.68}}, "run_times": ["r²SCAN relaxation of the crystal, and its stresses in each functional, in our DFT code (6 atoms): 96 s on 16 vCPUs (AMD EPYC).", "r²SCAN relaxation in our DFT code (108 atoms): 10 s on 16 vCPUs (AMD EPYC).", "r²SCAN single point, with a search for lower electronic states, in our DFT code, 3 runs (107 to 108 atoms): 16 to 17 s each on one H200.", "PBEsol single point, with a search for lower electronic states, in our DFT code, 6 runs (107 to 108 atoms): 12 to 22 s each on one H200.", "RPBE single point, with a search for lower electronic states, in our DFT code, 6 runs (107 to 108 atoms): 12 to 17 s each on one H200.", "r²SCAN vibrations in our DFT code, 5 runs (107 to 108 atoms): 15 to 228 s each on one H200.", "search for forms and paths on a learned potential (107 atoms): 616 s on 16 vCPUs (AMD EPYC).", "r²SCAN single points on proposed structures in our DFT code (107 atoms): 19 s on one H100.", "r²SCAN single points on proposed structures in our DFT code (107 atoms): 14 s on one H200.", "r²SCAN relaxation in our DFT code, 2 runs (107 atoms): 9 to 10 s each on one H200.", "r²SCAN climbing-image elastic band in our DFT code, 4 runs (107 atoms): 15 to 21 s each on one H200.", "r²SCAN single point, with a search for lower electronic states, in our DFT code, 4 runs (107 atoms): 17 to 20 s each on one H100.", "RPBE single point, with a search for lower electronic states, in our DFT code (107 atoms): 15 s on one H100.", "PBEsol single point, with a search for lower electronic states, in our DFT code (107 atoms): 16 s on one H100.", "r²SCAN vibrations in our DFT code (107 atoms): 129 s on one H100."]}